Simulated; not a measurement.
{"material": "Fm-3m SrF₂(110) on R-3c RhF₃(10-14)", "family": "junctions of semiconductors and insulators", "design": {"substrate": "RhF3", "film": "SrF2", "fit": 1}, "method": "One abrupt interface between two stoichiometric slabs in vacuum, at 0 K, with the film strained to the substrate. Indices are on the axes of each space group's standard setting. Each crystal was relaxed beforehand in r²SCAN+rVV10 in VASP. The learned potential PET-MAD ranked its faces and endings, and with D3 chose the arrangement, and but for magnetic metals and some other magnets set the film's thinning and inner displacements and each slab's far face, which DFT holds as they are. r²SCAN+rVV10 in our DFT code (PAW, 480 eV, dipole correction) relaxed up to 6 Å on each side of the interface, and the same atoms of each slab alone, for up to three pairs of endings. The values are those of the pair with the highest work of separation less the cost of its two cuts, which is the potential's less what the bare slabs gain in DFT. Band edges are those of the unstrained bulk crystals in HSE06, plus any spin–orbit shift from r²SCAN in VASP, lined up by the atoms' potentials in each slab's middle, and followed to the interface along any field there.", "check_against_measurements": {"summary": "The valence offsets were compared with published measurements on 103 pairs, whatever face was measured, and the conduction offsets on 40, many of them derived from measured gaps. They were 0.91 and 0.93 eV off (root mean square). Half of the valence offsets were within 0.38 eV, but 19 missed by over 1 eV, and the worst by 3.9 eV. Sorted afterwards, those with a face that is said to be made neutral by a partly filled plane, or with a warning of a field, did no better than predicting no change, and those with a gap of over 6 eV were about 1.2 eV off. The work and the dipole are unchecked. About a fifth of the library was added after this comparison: most of its magnets, ordered alloys and semimetals, every crystal of over 24 atoms, and those with Pr, Nd or a noble gas.", "properties": {"valence offset": {"bar": "missed, with a mean error in a change of 0.92 eV, against a bar of 0.35 and 1.76 for predicting no change", "least_change_taken_as_resolved": "0.95 eV"}, "conduction offset": {"bar": "missed, with a mean error in a change of 0.70 eV, against a bar of 0.35 and 1.42 for predicting no change", "least_change_taken_as_resolved": "0.95 eV"}}}, "known_limit": "Our DFT code often warns that a k-mesh, which is shifted off Γ, lacks the crystal's symmetry. For 107 bulk crystals with that warning, the HSE06 gaps were within 0.1 eV of VASP's. Its effect on the slabs is untested.", "warnings": ["Nothing tests how far the two crystals would react in time, or whether this interface could be grown. Other faces, endings or oxygen contents can give very different values."], "caution": "Some of these results are doubtful; see the notes after them.", "substrate": {"formula": "RhF3", "space_group": "R-3c", "lattice_lengths_A": [4.837, 4.837, 13.542], "face": "(10-14)", "cells_in_the_ending": 1, "outer_planes_before_relaxing": "F₂, Rh₂F₂ at 0.9 Å, F₂ at 1.7 Å, F₂ at 2.6 Å", "on_the_relaxed_bare_face": "each element's outermost atom lies at a depth of 0.0 Å for F and 1.0 Å for Rh", "hse06_gap_eV": 3.2, "r2scan_rvv10_gap_without_spin_orbit_coupling_eV": 1.43, "spin_orbit_coupling_included": true, "bare_ionisation_energy_eV": 8.87, "bare_electron_affinity_eV": 5.67}, "film": {"formula": "SrF2", "space_group": "Fm-3m", "lattice_lengths_A": [5.774, 5.774, 5.774], "face": "(110)", "cells_in_the_ending": 1, "outer_planes_before_relaxing": "SrF₂, SrF₂ at 2.0 Å", "on_the_relaxed_bare_face": "each element's outermost atom lies at a depth of 0.0 Å for F and 0.1 Å for Sr", "note": "The lattice lengths are the unstrained crystal's, and the bare levels the strained film's.", "hse06_gap_eV": 9.07, "r2scan_rvv10_gap_without_spin_orbit_coupling_eV": 7.5, "spin_orbit_coupling_included": true, "bare_ionisation_energy_eV": 8.65, "bare_electron_affinity_eV": -0.42}, "fit": "3 cells of SrF₂(110) on 2 of RhF₃(10-14), with [1-1-2] along [20-2-1], in 69.5 Å² and 225 atoms; the film is strained by +1.6% and −3.3% in the plane and +0.9% along its normal", "values": {"valence_offset_eV": -1.99, "conduction_offset_eV": 3.88, "work_of_separation_J_per_m2": 1.63, "shortest_distance_across_A": 1.96, "interface_dipole_eV": -2.21, "alignment": "straddling (type I), with the lower conduction edge in RhF₃ and the higher valence edge in RhF₃"}, "standard_errors": {}, "definitions": {"valence_offset_eV": "The film's valence edge less the substrate's.", "conduction_offset_eV": "The film's conduction edge less the substrate's.", "work_of_separation_J_per_m2": "The energy to part the interface into two relaxed slabs, with the film still strained.", "shortest_distance_across_A": "The shortest distance between an atom of the substrate and one of the film.", "interface_dipole_eV": "How far joining raises the film's levels against the substrate's, from where a common vacuum level puts them."}, "search": ["the learned potential PET-MAD, with D3's dispersion, relaxed 32 placings of 3 pairs of endings, and has a work of separation of 1.63 J/m² for this one", "RhF₃ ends, before relaxing and in one cell of its face, in F₂, Rh₂F₂ at 0.9 Å, F₂ at 1.7 Å, F₂ at 2.6 Å", "SrF₂ ends, before relaxing and in one cell of its face, in SrF₂, SrF₂ at 2.0 Å"], "other_endings": ["in the same DFT with RhF₃ ending in F, F at 0.9 Å, Rh₂F₂ at 1.8 Å, F₂ at 2.6 Å (the cut goes through a plane of F₂, and leaves it partly filled, with F), which ranks 0.08 J/m² behind: valence offset −2.19 eV, conduction offset +3.68 eV, dipole −3.05 eV and work of separation 1.66 J/m², with a bare ionisation energy of 9.51 eV for RhF₃ and F–Rh nearest across (its joined cell's furthest atom, of F, moved 2.21 Å; less sure, for states deep in a bare slab's gap and a rearranged joined cell)", "in the same DFT with RhF₃ ending in F₂, Rh₂F₂ at 1.8 Å, F₂ at 2.6 Å, which ranks 1.44 J/m² behind: valence offset +0.63 eV, conduction offset +6.50 eV, dipole −0.87 eV and work of separation 0.32 J/m², with a bare ionisation energy of 10.15 eV for RhF₃ and Sr–F nearest across (its joined cell's furthest atom, of F, moved 0.44 Å; less sure, for a field in a slab, next to no gap in the joined cell and states deep in a bare slab's gap)"], "bonding": "shortest distance across 1.96 Å (F–Rh, the film's atom first); contacts within 1.17 times their covalent radii and 0.7 Å of both atoms' shortest: F–Rh 5.8 per nm² at 1.96–2.01 Å, Sr–F 11.5 per nm² at 2.38–2.82 Å", "structure": {"cell_A": [[0.0, 7.181, 0.0], [-9.674, 0.0, 0.0], [0.0, 0.0, 56.0]], "symbols": "F F Rh Rh F F F F F F Rh Rh F F F F F F Rh Rh F F F F F F Rh Rh F F F F F F Rh Rh F F F F F F Rh Rh F F F F F F Rh Rh F F F F F F Rh Rh F F F F F F Rh Rh F F F F F F Rh Rh F F F F F F Rh Rh F F F F F F Rh Rh F F F F F F Rh Rh F F F F F F Rh Rh F F F F F F Rh Rh F F F F F F Rh Rh F F F F F F Rh Rh F F F F F F Rh Rh F F F F Sr F F Sr F F Sr F F Sr F F Sr F F Sr F F Sr F F Sr F F Sr F F Sr F F Sr F F Sr F F Sr F F Sr F F Sr F F Sr F F Sr F F Sr F F Sr F F Sr F F Sr F F Sr F F Sr F F Sr F F Sr F F Sr F F Sr F F", "substrate_atoms": 144, "positions_from_the_learned_potential_A": [[-3.46, 6.93, 7.51], [-1.38, 3.34, 7.51], [-4.85, 2.69, 8.61], [-4.83, 6.28, 8.61], [-4.0, 4.48, 8.51], [-0.84, 0.89, 8.51], [-1.63, 5.52, 9.52], [-3.21, 1.93, 9.52], [-0.79, 3.05, 10.38], [-4.05, 6.64, 10.38], [-2.43, 5.91, 11.27], [-2.41, 2.32, 11.27], [-1.59, 0.53, 11.25], [-3.25, 4.12, 11.26], [-4.04, 1.61, 12.15], [-0.8, 5.21, 12.15], [-3.21, 6.32, 13.05], [-1.63, 2.73, 13.05], [-4.84, 2.0, 13.92], [-4.84, 5.59, 13.92], [-4.0, 3.79, 13.92], [-0.84, 0.2, 13.92], [-1.63, 4.86, 14.78], [-3.21, 1.27, 14.78], [-0.79, 2.39, 15.69], [-4.05, 5.98, 15.69], [-2.42, 5.25, 16.55], [-2.42, 1.66, 16.55], [-1.58, 7.05, 16.55], [-3.25, 3.46, 16.55], [-4.05, 0.93, 17.41], [-0.79, 4.52, 17.41], [-3.21, 5.65, 18.32], [-1.63, 2.06, 18.32], [-4.84, 1.33, 19.18], [-4.84, 4.92, 19.18], [-4.0, 3.13, 19.18], [-0.84, 6.72, 19.18], [-1.63, 4.19, 20.04], [-3.21, 0.6, 20.04], [-0.79, 1.73, 20.95], [-4.05, 5.32, 20.95], [-2.42, 4.59, 21.81], [-2.42, 1.0, 21.81], [-1.58, 6.38, 21.81], [-3.25, 2.79, 21.81], [-4.05, 0.27, 22.68], [-0.79, 3.86, 22.68], [-3.21, 4.99, 23.59], [-1.63, 1.39, 23.59], [-4.84, 0.67, 24.45], [-4.84, 4.26, 24.45], [-4.0, 2.46, 24.45], [-0.84, 6.05, 24.45], [-1.63, 3.53, 25.31], [-3.21, 7.12, 25.31], [-0.78, 1.04, 26.22], [-4.03, 4.63, 26.22], [-2.41, 3.89, 27.09], [-2.4, 0.29, 27.08], [-1.57, 5.68, 27.1], [-3.23, 2.09, 27.07], [-4.0, 6.72, 27.97], [-0.75, 3.15, 27.92], [-3.19, 4.29, 28.89], [-1.62, 0.6, 28.87], [-4.78, 0.17, 29.66], [-4.89, 3.69, 29.8], [-3.98, 1.94, 29.63], [-0.84, 5.28, 29.79], [-1.52, 2.73, 30.61], [-3.33, 6.63, 30.81], [-8.3, 6.93, 7.51], [-6.22, 3.34, 7.51], [-0.01, 2.69, 8.61], [-9.67, 6.28, 8.61], [-8.83, 4.48, 8.51], [-5.68, 0.89, 8.51], [-6.47, 5.52, 9.52], [-8.05, 1.93, 9.52], [-5.62, 3.05, 10.38], [-8.89, 6.64, 10.38], [-7.26, 5.91, 11.27], [-7.25, 2.32, 11.27], [-6.42, 0.53, 11.25], [-8.09, 4.12, 11.26], [-8.87, 1.61, 12.15], [-5.64, 5.21, 12.15], [-8.05, 6.32, 13.05], [-6.46, 2.73, 13.05], [-9.67, 2.0, 13.92], [-9.67, 5.59, 13.92], [-8.84, 3.79, 13.92], [-5.67, 0.2, 13.92], [-6.46, 4.86, 14.78], [-8.05, 1.27, 14.78], [-5.63, 2.39, 15.69], [-8.88, 5.98, 15.69], [-7.26, 5.25, 16.55], [-7.26, 1.66, 16.55], [-6.42, 7.05, 16.55], [-8.09, 3.46, 16.55], [-8.88, 0.93, 17.41], [-5.63, 4.52, 17.41], [-8.05, 5.65, 18.32], [-6.46, 2.06, 18.32], [-9.67, 1.33, 19.18], [-9.67, 4.92, 19.18], [-8.84, 3.13, 19.18], [-5.67, 6.72, 19.18], [-6.46, 4.19, 20.04], [-8.05, 0.6, 20.04], [-5.63, 1.73, 20.95], [-8.88, 5.32, 20.95], [-7.26, 4.59, 21.81], [-7.26, 1.0, 21.81], [-6.42, 6.38, 21.81], [-8.09, 2.79, 21.81], [-8.88, 0.27, 22.68], [-5.63, 3.86, 22.68], [-8.05, 4.99, 23.59], [-6.46, 1.39, 23.59], [-9.67, 0.67, 24.45], [-9.67, 4.26, 24.45], [-8.84, 2.46, 24.45], [-5.67, 6.05, 24.45], [-6.46, 3.53, 25.31], [-8.05, 7.12, 25.31], [-5.64, 1.07, 26.21], [-8.88, 4.65, 26.21], [-7.25, 3.95, 27.09], [-7.27, 0.36, 27.08], [-6.43, 5.75, 27.13], [-8.09, 2.16, 27.09], [-8.87, 6.81, 28.01], [-5.62, 3.31, 28.0], [-8.06, 4.33, 28.85], [-6.43, 0.84, 28.79], [-9.67, 7.08, 29.81], [-9.67, 3.5, 29.7], [-8.84, 1.7, 29.77], [-5.63, 5.55, 29.95], [-6.48, 3.27, 30.85], [-8.12, 6.57, 30.9], [-4.88, 6.52, 48.35], [-5.69, 1.65, 48.49], [-4.07, 4.21, 48.49], [-4.88, 2.93, 46.51], [-2.43, 2.93, 46.42], [-4.1, 0.53, 46.42], [-4.88, 6.52, 44.37], [-5.65, 1.73, 44.4], [-4.11, 4.12, 44.4], [-4.88, 2.93, 42.33], [-2.43, 2.93, 42.33], [-4.11, 0.54, 42.33], [-4.88, 6.52, 40.26], [-5.66, 1.73, 40.26], [-4.11, 4.13, 40.27], [-4.88, 2.93, 38.2], [-2.43, 2.93, 38.2], [-4.11, 0.54, 38.2], [-4.87, 6.51, 36.14], [-5.65, 1.74, 36.14], [-4.05, 4.05, 36.19], [-4.79, 2.89, 34.15], [-2.3, 2.84, 33.85], [-4.14, 0.63, 34.04], [-5.05, 6.11, 32.46], [-5.6, 0.87, 31.3], [-4.14, 3.9, 31.66], [-8.11, 1.73, 48.35], [-8.91, 4.04, 48.49], [-7.3, 6.6, 48.49], [-8.11, 5.32, 46.51], [-5.66, 5.32, 46.42], [-7.33, 2.93, 46.42], [-8.11, 1.73, 44.37], [-8.88, 4.13, 44.4], [-7.34, 6.52, 44.4], [-8.11, 5.32, 42.33], [-5.66, 5.32, 42.33], [-7.33, 2.93, 42.33], [-8.11, 1.73, 40.26], [-8.88, 4.12, 40.26], [-7.33, 6.52, 40.27], [-8.11, 5.32, 38.2], [-5.66, 5.32, 38.2], [-7.33, 2.93, 38.2], [-8.11, 1.73, 36.08], [-8.86, 4.12, 36.13], [-7.37, 6.55, 36.21], [-8.1, 5.41, 34.18], [-5.78, 5.02, 34.42], [-7.32, 2.98, 33.96], [-7.88, 1.6, 32.08], [-9.09, 3.8, 31.61], [-6.73, 0.12, 33.54], [-1.66, 4.12, 48.35], [-2.46, 6.43, 48.49], [-0.85, 1.82, 48.49], [-1.66, 0.53, 46.51], [-8.88, 0.53, 46.42], [-0.88, 5.32, 46.42], [-1.66, 4.12, 44.37], [-2.43, 6.52, 44.4], [-0.89, 1.73, 44.4], [-1.66, 0.53, 42.33], [-8.88, 0.53, 42.33], [-0.88, 5.32, 42.33], [-1.66, 4.12, 40.26], [-2.43, 6.52, 40.26], [-0.88, 1.73, 40.27], [-1.66, 0.53, 38.2], [-8.88, 0.53, 38.2], [-0.88, 5.32, 38.2], [-1.66, 4.13, 36.08], [-2.41, 6.53, 36.19], [-0.94, 1.75, 36.13], [-1.75, 0.46, 34.09], [-9.1, 0.69, 34.06], [-0.73, 5.33, 34.07], [-1.81, 4.59, 32.05], [-3.22, 5.43, 33.74], [-0.8, 0.04, 31.64]], "relaxed_positions_A": [[-3.46, 6.93, 7.51], [-1.38, 3.34, 7.51], [-4.85, 2.69, 8.61], [-4.83, 6.28, 8.61], [-4.0, 4.48, 8.51], [-0.84, 0.89, 8.51], [-1.63, 5.52, 9.52], [-3.21, 1.93, 9.52], [-0.79, 3.05, 10.38], [-4.05, 6.64, 10.38], [-2.43, 5.91, 11.27], [-2.41, 2.32, 11.27], [-1.59, 0.53, 11.25], [-3.25, 4.12, 11.26], [-4.04, 1.61, 12.15], [-0.8, 5.21, 12.15], [-3.21, 6.32, 13.05], [-1.63, 2.73, 13.05], [-4.84, 2.0, 13.92], [-4.84, 5.59, 13.92], [-4.0, 3.79, 13.92], [-0.84, 0.2, 13.92], [-1.63, 4.86, 14.78], [-3.21, 1.27, 14.78], [-0.79, 2.39, 15.69], [-4.05, 5.98, 15.69], [-2.42, 5.25, 16.55], [-2.42, 1.66, 16.55], [-1.58, 7.05, 16.55], [-3.25, 3.46, 16.55], [-4.05, 0.93, 17.41], [-0.79, 4.52, 17.41], [-3.21, 5.65, 18.32], [-1.63, 2.06, 18.32], [-4.84, 1.33, 19.18], [-4.84, 4.92, 19.18], [-4.0, 3.13, 19.18], [-0.84, 6.72, 19.18], [-1.63, 4.19, 20.04], [-3.21, 0.6, 20.04], [-0.79, 1.73, 20.95], [-4.05, 5.32, 20.95], [-2.42, 4.59, 21.81], [-2.42, 1.0, 21.81], [-1.58, 6.38, 21.81], [-3.25, 2.79, 21.81], [-4.05, 0.27, 22.68], [-0.79, 3.86, 22.68], [-3.21, 4.99, 23.59], [-1.63, 1.39, 23.59], [-4.84, 0.67, 24.45], [-4.84, 4.26, 24.45], [-4.0, 2.46, 24.45], [-0.84, 6.05, 24.45], [-1.63, 3.53, 25.31], [-3.21, 7.12, 25.31], [-0.78, 1.04, 26.22], [-4.03, 4.63, 26.22], [-2.41, 3.89, 27.09], [-2.4, 0.29, 27.08], [-1.57, 5.68, 27.1], [-3.24, 2.09, 27.06], [-4.0, 6.72, 27.96], [-0.76, 3.15, 27.9], [-3.2, 4.29, 28.88], [-1.62, 0.61, 28.87], [-4.78, 0.17, 29.65], [-4.89, 3.68, 29.77], [-3.98, 1.94, 29.62], [-0.85, 5.29, 29.77], [-1.52, 2.71, 30.58], [-3.32, 6.62, 30.78], [-8.3, 6.93, 7.51], [-6.22, 3.34, 7.51], [-0.01, 2.69, 8.61], [-9.67, 6.28, 8.61], [-8.83, 4.48, 8.51], [-5.68, 0.89, 8.51], [-6.47, 5.52, 9.52], [-8.05, 1.93, 9.52], [-5.62, 3.05, 10.38], [-8.89, 6.64, 10.38], [-7.26, 5.91, 11.27], [-7.25, 2.32, 11.27], [-6.42, 0.53, 11.25], [-8.09, 4.12, 11.26], [-8.87, 1.61, 12.15], [-5.64, 5.21, 12.15], [-8.05, 6.32, 13.05], [-6.46, 2.73, 13.05], [-9.67, 2.0, 13.92], [-9.67, 5.59, 13.92], [-8.84, 3.79, 13.92], [-5.67, 0.2, 13.92], [-6.46, 4.86, 14.78], [-8.05, 1.27, 14.78], [-5.63, 2.39, 15.69], [-8.88, 5.98, 15.69], [-7.26, 5.25, 16.55], [-7.26, 1.66, 16.55], [-6.42, 7.05, 16.55], [-8.09, 3.46, 16.55], [-8.88, 0.93, 17.41], [-5.63, 4.52, 17.41], [-8.05, 5.65, 18.32], [-6.46, 2.06, 18.32], [-9.67, 1.33, 19.18], [-9.67, 4.92, 19.18], [-8.84, 3.13, 19.18], [-5.67, 6.72, 19.18], [-6.46, 4.19, 20.04], [-8.05, 0.6, 20.04], [-5.63, 1.73, 20.95], [-8.88, 5.32, 20.95], [-7.26, 4.59, 21.81], [-7.26, 1.0, 21.81], [-6.42, 6.38, 21.81], [-8.09, 2.79, 21.81], [-8.88, 0.27, 22.68], [-5.63, 3.86, 22.68], [-8.05, 4.99, 23.59], [-6.46, 1.39, 23.59], [-9.67, 0.67, 24.45], [-9.67, 4.26, 24.45], [-8.84, 2.46, 24.45], [-5.67, 6.05, 24.45], [-6.46, 3.53, 25.31], [-8.05, 7.12, 25.31], [-5.63, 1.07, 26.21], [-8.88, 4.66, 26.21], [-7.25, 3.96, 27.08], [-7.27, 0.37, 27.08], [-6.42, 5.76, 27.11], [-8.09, 2.16, 27.08], [-8.88, 6.82, 27.98], [-5.61, 3.32, 27.98], [-8.06, 4.35, 28.85], [-6.43, 0.85, 28.79], [-9.67, 7.08, 29.79], [-9.67, 3.5, 29.68], [-8.83, 1.71, 29.74], [-5.65, 5.55, 29.92], [-6.49, 3.25, 30.8], [-8.11, 6.56, 30.86], [-4.88, 6.51, 48.31], [-5.69, 1.64, 48.44], [-4.07, 4.21, 48.45], [-4.88, 2.92, 46.47], [-2.43, 2.92, 46.38], [-4.1, 0.53, 46.38], [-4.88, 6.51, 44.32], [-5.65, 1.73, 44.36], [-4.11, 4.12, 44.36], [-4.88, 2.92, 42.28], [-2.43, 2.92, 42.28], [-4.11, 0.53, 42.28], [-4.88, 6.51, 40.22], [-5.65, 1.73, 40.22], [-4.11, 4.12, 40.22], [-4.88, 2.92, 38.16], [-2.43, 2.92, 38.16], [-4.11, 0.53, 38.16], [-4.87, 6.5, 36.11], [-5.65, 1.73, 36.1], [-4.05, 4.04, 36.14], [-4.78, 2.89, 34.11], [-2.3, 2.84, 33.81], [-4.13, 0.62, 34.03], [-5.05, 6.12, 32.44], [-5.6, 0.89, 31.29], [-4.15, 3.9, 31.63], [-8.1, 1.73, 48.31], [-8.91, 4.04, 48.44], [-7.29, 6.6, 48.45], [-8.1, 5.32, 46.47], [-5.66, 5.32, 46.38], [-7.33, 2.92, 46.38], [-8.1, 1.73, 44.32], [-8.87, 4.12, 44.36], [-7.33, 6.51, 44.36], [-8.1, 5.32, 42.28], [-5.65, 5.32, 42.28], [-7.33, 2.93, 42.28], [-8.1, 1.73, 40.22], [-8.88, 4.12, 40.22], [-7.33, 6.52, 40.22], [-8.1, 5.32, 38.16], [-5.65, 5.32, 38.16], [-7.33, 2.93, 38.16], [-8.11, 1.74, 36.05], [-8.86, 4.12, 36.09], [-7.37, 6.55, 36.17], [-8.1, 5.42, 34.16], [-5.78, 5.02, 34.39], [-7.32, 2.98, 33.93], [-7.89, 1.59, 32.06], [-9.08, 3.81, 31.58], [-6.72, 0.13, 33.53], [-1.65, 4.12, 48.31], [-2.46, 6.43, 48.44], [-0.84, 1.81, 48.45], [-1.65, 0.53, 46.47], [-8.88, 0.53, 46.38], [-0.88, 5.32, 46.38], [-1.66, 4.12, 44.32], [-2.42, 6.52, 44.36], [-0.88, 1.73, 44.36], [-1.65, 0.53, 42.28], [-8.88, 0.53, 42.28], [-0.88, 5.32, 42.28], [-1.65, 4.12, 40.22], [-2.43, 6.51, 40.22], [-0.88, 1.73, 40.22], [-1.65, 0.53, 38.16], [-8.88, 0.53, 38.16], [-0.88, 5.32, 38.16], [-1.66, 4.13, 36.05], [-2.42, 6.52, 36.15], [-0.94, 1.74, 36.09], [-1.75, 0.45, 34.07], [-9.09, 0.68, 34.04], [-0.73, 5.32, 34.04], [-1.81, 4.59, 32.03], [-3.23, 5.42, 33.71], [-0.79, 0.05, 31.62]], "largest_force_eV_per_A": 0.063}, "notes_on_the_results": {"warnings": ["The joined cell has rearranged, moving an atom of F in SrF₂ by 2.2 Å, and another search could end elsewhere."]}, "run_times": ["structure search with the learned potential PET-MAD and D3 (225 atoms): 789 s on 16 vCPUs (AMD EPYC).", "r²SCAN+rVV10 potentials and edges of a bulk crystal in our DFT code, 2 runs (3 to 8 atoms): 4 to 8 s each on 16 vCPUs (AMD EPYC, Intel Xeon).", "HSE06 band edges of a bulk crystal in our DFT code, 2 runs (3 to 8 atoms): 6 to 9 s each on 16 vCPUs (AMD EPYC, Intel Xeon).", "r²SCAN+rVV10 relaxation of a slab in our DFT code, 7 runs (81 to 225 atoms): 41 to 1,776 s each on 16 vCPUs (AMD EPYC, Intel Xeon).", "r²SCAN+rVV10 single point of a slab in our DFT code, 7 runs (81 to 225 atoms): 39 to 418 s each on 16 vCPUs (AMD EPYC, Intel Xeon)."]}